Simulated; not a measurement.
{"formula": "GaAlP2", "space_group": "R3m", "property": "core-level binding energy in X-ray photoemission", "of": {"line": "P 2p3/2"}, "method": {"name": "HSE06 without the valence electrons' spin–orbit coupling, with a core electron taken out of one atom in a supercell of 64 atoms, and the valence electrons relaxed (ΔSCF)", "program": "dft", "known_error": "In our tests without moments, this calculation in HSE06 missed 25 measured lines of B to Ti by 0.45 eV on average, mostly on the low side."}, "notes": ["The hole leaves the supercell charged. The DFT code adds 0.22 eV for its periodic images, with the electrons' permittivity of 8.3 to 8.4 that it gives in r²SCAN.", "Counted from the valence band's top, an energy tells as much of that top as of the atom's charge, and a spectrum that is counted from the Fermi level would lie higher.", "The sites of P are numbered as the structure lists them, and a value without a site is the mean over its atoms.", "The energies are the calculation's own, with no measured line to set their scale. In the supercell, the DFT code's search for a lower state of the electrons was off. Satellites, vibrations and surfaces are left out.", "The remaining notes are on the crystal's structure and ground state.", "The gap in r²SCAN is typically 20 to 30% too narrow, by our tests."], "structure": {"cell": {"a": 3.866, "c": 18.936}, "sites": [["Ga", "3a", 0, 0, 0], ["Al", "3a", 0, 0, 0.4997], ["P", "3a", 0, 0, 0.125], ["P", "3a", 0, 0, 0.6249]], "relaxed_in": "r²SCAN", "starting_structure": "a guess, made by putting other elements into another crystal's structure, and relaxing or resizing it with learned potentials"}, "values": {"binding_energy_from_the_valence_band_top_eV": 127.65, "binding_energy_from_the_valence_band_top_by_site_eV": {"P1": 127.6, "P2": 127.7}, "counted_from": "the valence band's top"}, "ground_state": {"method": "r²SCAN", "program": "dft", "energy_above_hull_meV_per_atom": 3, "magnetic_order": "none"}, "notes_on_the_results": {"notes": ["The same calculation in plain r²SCAN gives a mean of 129.74 eV. Part of that difference is the core's own, and alike in all of the element's crystals."]}, "run_times": {"this_property": ["HSE06 single point (4 atoms, 128 k-points): 9 s on 16 vCPUs (AMD EPYC).", "r²SCAN DFPT permittivity and Born charges with their ground state (4 atoms, 256 k-points, further k-points of its own for the field's response): 28 s on 4 vCPUs (AMD EPYC).", "pydefect, image-charge correction: 2 s on 4 vCPUs (AMD EPYC).", "HSE06 ΔSCF core-level binding energy from a ground state and a spin-polarised core-hole run, 2 runs (64 atoms, 2×2×2 k-mesh): 18 min each on 32 vCPUs (AMD EPYC).", "r²SCAN single point (4 atoms, 128 k-points): 5 s on 4 vCPUs (AMD EPYC).", "r²SCAN ΔSCF core-level binding energy from a ground state and a spin-polarised core-hole run, 2 runs (64 atoms, 2×2×2 k-mesh): 48 to 50 s each on 16 vCPUs (AMD EPYC).", "Together these used 20 vCPU-hours."]}}